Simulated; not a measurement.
{"property": "segregation of a dopant, solute or vacancy to a planar fault", "host": "SiC", "host_structure": "zinc-blende", "fault": "antiphase boundary on (1 1 0)", "guest": "N on a site of Si, at a charge of +1", "series": ["Guests on sites of Si at the antiphase boundary on (1 1 0) in zinc-blende SiC"], "definition": "A segregation energy is that of the cell with the guest at a site, less that with it at the reference, 8.5 Å from the fault's middle. A negative one means that the fault binds the guest. The two elements change places across the boundary, so that as built like atoms bond, as many of each. As the clean fault relaxed, its two sides moved 0.4 Å sideways from the ideal structure's. The cell has a uniform background of opposite charge, and no free carriers. The record is for this charge alone, which needn't be the stable one.", "method": "r²SCAN, with plane waves and PAW, in a fixed periodic cell of 352 sites, in which the faults lie 17 Å apart and the guest 10.7 Å from its images. The learned potential PET-MAD, which knows no charge, relaxed 23 starts, with the guest or its neighbours pushed off each site. r²SCAN relaxed every atom, from each ideal site and from a form off it, shaken and without symmetry. The plane waves faded out smoothly about a cutoff of 510 eV, with Gaussian smearing of 0.01 eV, and energies are taken to zero width. The k-mesh was 2×2×1, shifted off Γ. The DFT code's search for lower electronic states ran on each final structure, and included magnetic ones. HSE06 and PBEsol repeated the main sites as single points on r²SCAN's structures, at 480 and 480 eV. The structures were scaled by 1.000 for PBEsol, which brings the pure host to that functional's own volume. There is no spin–orbit coupling, and no vibration or temperature. Neighbours are listed out to 2.30 Å, or to 1.22 times the nearest one's distance if that is more.", "known_errors": "No segregation energy has been checked against a measurement. Wider or longer cells moved ten guests' energies by 0.003 eV (3%) on average, and at most by 0.019. A search with about three times the starts, and harder shakes, changed one of 32 cases drawn at random by over 0.01 eV: an interstitial H, by 0.08. None of those guests had a lone pair.", "doubts": ["Some of these results are doubtful; see the notes after them."], "segregation_energy_on_the_site_nearest_the_fault's_middle_eV": {"r2SCAN": -2.977, "HSE06": -2.895, "PBEsol": -2.737}, "agreement": "The methods agree on the sign. They span 0.24, or 8% of their mean size.", "sites": [{"height_ang": -0.87, "segregation_energy_eV": {"r2SCAN": -2.977, "HSE06": -2.895, "PBEsol": -2.737}, "r2SCAN": {"without_the_guest": {"neighbours_ang": "1 C at 1.869, 2 C at 1.894, 1 Si at 2.290"}, "neighbours_ang": "1 C at 1.641, 2 C at 1.729, 1 Si at 2.059", "move_off_the_site_ang": 0.08, "gap_on_a_mesh_that_misses_the_band_edges_eV": 1.05}}, {"height_ang": -2.32, "segregation_energy_eV": {"r2SCAN": -0.761, "HSE06": -0.6, "PBEsol": -0.69}, "r2SCAN": {"without_the_guest": {"neighbours_ang": "2 C at 1.884, 1 C at 1.900, 1 C at 1.925"}, "neighbours_ang": "3 C at 1.600", "move_off_the_site_ang": 0.33, "gap_on_a_mesh_that_misses_the_band_edges_eV": 0.24}}, {"height_ang": -3.91, "segregation_energy_eV": {"r2SCAN": -0.451}, "r2SCAN": {"without_the_guest": {"neighbours_ang": "1 C at 1.866, 1 C at 1.881, 2 C at 1.886"}, "neighbours_ang": "1 C at 1.642, 1 C at 1.663, 2 C at 1.695", "move_off_the_site_ang": 0.01, "gap_on_a_mesh_that_misses_the_band_edges_eV": 0.99}}, {"height_ang": -5.43, "segregation_energy_eV": {"r2SCAN": 0.031}, "r2SCAN": {"without_the_guest": {"neighbours_ang": "2 C at 1.886, 1 C at 1.891, 1 C at 1.899"}, "neighbours_ang": "3 C at 1.687, 1 C at 1.708", "move_off_the_site_ang": 0.01, "gap_on_a_mesh_that_misses_the_band_edges_eV": 0.93}}, {"height_ang": -6.98, "segregation_energy_eV": {"r2SCAN": -0.129}, "r2SCAN": {"without_the_guest": {"neighbours_ang": "2 C at 1.882, 2 C at 1.887"}, "neighbours_ang": "2 C at 1.673, 2 C at 1.694", "move_off_the_site_ang": 0.01, "gap_on_a_mesh_that_misses_the_band_edges_eV": 1.0}}, {"height_ang": 8.52, "role": "the reference", "stands_at_eV": 0.0, "r2SCAN": {"without_the_guest": {"neighbours_ang": "4 C at 1.888"}, "neighbours_ang": "4 C at 1.690", "move_off_the_site_ang": 0.01, "gap_on_a_mesh_that_misses_the_band_edges_eV": 1.03}}], "clean_fault_r2SCAN": {"energy_mJ_per_m2": 2265, "expansion_along_the_normal_ang": 0.091, "volume_for_each_site_ang3": 10.39}, "perfect_crystal_r2SCAN": {"space_group": "F-43m (216)", "unstrained_cell_to_which_the_indices_refer": {"a_ang": 4.356, "b_ang": 4.356, "c_ang": 4.356, "alpha": 90.0, "beta": 90.0, "gamma": 90.0}, "bulk_modulus_at_fixed_shape_and_sites_GPa": 227, "unstrained_gap_eV": 1.72}, "structures_r2SCAN": {"about": "The atoms are those nearest the guest, in Å from it, with z along the fault's normal.", "cell_ang": [[6.161, -8.713, 0.0], [6.161, 8.713, 0.0], [0.0, 0.0, 34.066]], "at_a_height_of_-0.87_ang": ["N 0.000 0.000 0.000", "C 0.000 -0.922 -1.358", "C -1.400 1.012 0.081", "C 1.400 1.012 0.081", "Si 0.000 -1.341 1.563", "C -1.502 1.758 1.500", "C 1.502 1.757 1.500", "Si -1.549 -2.103 -1.471", "Si 1.549 -2.103 -1.472", "Si 0.000 0.072 -3.033", "Si 3.059 0.003 -0.068", "Si -3.059 0.003 -0.068", "Si -1.498 2.199 -1.518", "Si 1.498 2.199 -1.518", "C 0.000 -0.347 3.119", "C -1.512 -2.467 1.488", "C 1.512 -2.467 1.488", "Si 0.000 2.904 1.659"], "at_the_reference": ["N 0.000 0.000 0.000", "C 0.000 0.978 -1.376", "C 0.000 0.978 1.375", "C 1.380 -0.977 0.000", "C -1.380 -0.977 0.000", "Si 1.500 -2.153 -1.542", "Si 1.500 -2.153 1.542", "Si -1.499 -2.153 -1.542", "Si -1.499 -2.153 1.542", "Si 1.548 2.157 1.492", "Si -1.548 2.157 1.492", "Si 1.548 2.157 -1.493", "Si -1.548 2.157 -1.493", "Si 0.000 -0.035 3.049", "Si 0.000 -0.035 -3.049", "Si 3.050 0.031 0.000", "Si -3.050 0.031 0.000"]}, "notes_on_the_results": {"doubts": ["The two farthest sites differ by 0.129 eV, or 4% of the largest energy near the fault, so the reference is that uncertain."]}, "run_times": ["r²SCAN relaxation of the perfect crystal, in the DFT code (2 atoms): 8 s on 8 vCPUs (AMD EPYC).", "a search of a boundary's structures on the learned potential PET-MAD (44 atoms): 53 s on 16 vCPUs (Intel Xeon).", "r²SCAN relaxation of a fault, with single points of it and of the perfect crystal, in the DFT code (44 atoms): 201 s on 16 vCPUs (AMD EPYC).", "a search of a guest's sites and forms on the learned potential PET-MAD (352 atoms): 179 s on 16 vCPUs (Intel Xeon).", "r²SCAN runs of the wide cell without a guest, in the DFT code, 2 runs (352 atoms): 54 to 88 s each on 16 vCPUs (AMD EPYC, Intel Xeon).", "r²SCAN relaxation and single point of a guest at one site, in the DFT code, 12 runs (352 atoms): 631 to 1,401 s each on 16 vCPUs (AMD EPYC, Intel Xeon).", "HSE06 single points on r²SCAN's structures, in the DFT code (352 atoms): 4,057 s on 32 vCPUs (Intel Xeon).", "PBEsol search for the perfect crystal's volume, in the DFT code (2 atoms): 3 s on 8 vCPUs (AMD EPYC).", "PBEsol single points on r²SCAN's structures, in the DFT code, 3 runs (352 atoms): 225 to 505 s each on 16 vCPUs (AMD EPYC, Intel Xeon, Intel Xeon 6975P-C)."]}